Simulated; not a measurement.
{"material": "P2₁/m ZrS₃(001) on P2₁/c Mg₃P₂O₈(011)", "family": "junctions of semiconductors and insulators", "design": {"substrate": "Mg3P2O8", "film": "ZrS3", "fit": 1}, "method": "One abrupt interface between two stoichiometric slabs in vacuum, at 0 K, with the film strained to the substrate. Indices are on the axes of each space group's standard setting. Each crystal was relaxed beforehand in r²SCAN+rVV10 in VASP. The learned potential PET-MAD ranked its faces and endings, and with D3 chose the arrangement, and but for magnetic metals and some other magnets set the film's thinning and inner displacements and each slab's far face, which DFT holds as they are. r²SCAN+rVV10 in our DFT code (PAW, 480 eV, dipole correction) relaxed up to 6 Å on each side of the interface, and the same atoms of each slab alone, for up to three pairs of endings. The values are those of the pair with the highest work of separation less the cost of its two cuts, which is the potential's less what the bare slabs gain in DFT. Band edges are those of the unstrained bulk crystals in HSE06, plus any spin–orbit shift from r²SCAN in VASP, lined up by the atoms' potentials in each slab's middle, and followed to the interface along any field there.", "check_against_measurements": {"summary": "The valence offsets were compared with published measurements on 103 pairs, whatever face was measured, and the conduction offsets on 40, many of them derived from measured gaps. They were 0.91 and 0.93 eV off (root mean square). Half of the valence offsets were within 0.38 eV, but 19 missed by over 1 eV, and the worst by 3.9 eV. Sorted afterwards, those with a face that is said to be made neutral by a partly filled plane, or with a warning of a field, did no better than predicting no change, and those with a gap of over 6 eV were about 1.2 eV off. The work and the dipole are unchecked. About a fifth of the library was added after this comparison: most of its magnets, ordered alloys and semimetals, every crystal of over 24 atoms, and those with Pr, Nd or a noble gas.", "properties": {"valence offset": {"bar": "missed, with a mean error in a change of 0.92 eV, against a bar of 0.35 and 1.76 for predicting no change", "least_change_taken_as_resolved": "0.95 eV"}, "conduction offset": {"bar": "missed, with a mean error in a change of 0.70 eV, against a bar of 0.35 and 1.42 for predicting no change", "least_change_taken_as_resolved": "0.95 eV"}}}, "warnings": ["Only those faces of Mg₃P₂O₈ that have small cells were tried, so it may have one of lower energy.", "Nothing tests how far the two crystals would react in time, or whether this interface could be grown. Other faces, endings or oxygen contents can give very different values."], "substrate": {"formula": "Mg3P2O8", "space_group": "P2_1/c", "lattice_lengths_A": [5.07, 8.137, 8.786], "face": "(011)", "cells_in_the_ending": 1, "outer_planes_before_relaxing": "O, MgO at 1.0 Å, P at 1.3 Å, O₂ at 1.8 Å", "on_the_relaxed_bare_face": "each element's outermost atom lies at a depth of 0.0 Å for O, 0.9 Å for Mg and 1.2 Å for P", "hse06_gap_eV": 7.24, "r2scan_rvv10_gap_without_spin_orbit_coupling_eV": 5.93, "spin_orbit_coupling_included": false, "bare_ionisation_energy_eV": 9.14, "bare_electron_affinity_eV": 1.9}, "film": {"formula": "ZrS3", "space_group": "P2_1/m", "lattice_lengths_A": [5.143, 3.637, 9.022], "face": "(001)", "cells_in_the_ending": 1, "outer_planes_before_relaxing": "S₂, Zr at 1.6 Å, S at 2.5 Å", "on_the_relaxed_bare_face": "each element's outermost atom lies at a depth of 0.0 Å for S and 1.6 Å for Zr", "note": "The lattice lengths are the unstrained crystal's, and the bare levels the strained film's.", "hse06_gap_eV": 1.97, "r2scan_rvv10_gap_without_spin_orbit_coupling_eV": 1.43, "spin_orbit_coupling_included": true, "bare_ionisation_energy_eV": 6.63, "bare_electron_affinity_eV": 4.67}, "fit": "3 cells of ZrS₃(001) on 1 of Mg₃P₂O₈(011), with [100] along [100], in 56.2 Å² and 176 atoms; the film is strained by +2.9% and −2.7% in the plane and −0.1% along its normal", "values": {"valence_offset_eV": 1.97, "conduction_offset_eV": -3.31, "work_of_separation_J_per_m2": 0.22, "shortest_distance_across_A": 2.78, "interface_dipole_eV": -0.54, "alignment": "straddling (type I), with the lower conduction edge in ZrS₃ and the higher valence edge in ZrS₃"}, "standard_errors": {}, "definitions": {"valence_offset_eV": "The film's valence edge less the substrate's.", "conduction_offset_eV": "The film's conduction edge less the substrate's.", "work_of_separation_J_per_m2": "The energy to part the interface into two relaxed slabs, with the film still strained.", "shortest_distance_across_A": "The shortest distance between an atom of the substrate and one of the film.", "interface_dipole_eV": "How far joining raises the film's levels against the substrate's, from where a common vacuum level puts them."}, "search": ["the learned potential PET-MAD, with D3's dispersion, relaxed 32 placings, and has a work of separation of 0.23 J/m² for this one", "Mg₃P₂O₈ ends, before relaxing and in one cell of its face, in O, MgO at 1.0 Å, P at 1.3 Å, O₂ at 1.8 Å", "ZrS₃ ends, before relaxing and in one cell of its face, in S₂, Zr at 1.6 Å, S at 2.5 Å"], "other_endings": [], "bonding": "shortest distance across 2.78 Å (S–Mg, the film's atom first); contacts within 1.17 times their covalent radii and 0.7 Å of both atoms' shortest: S–Mg 1.8 per nm² at 2.78 Å", "structure": {"cell_A": [[5.07, 0.0, 0.0], [-0.521, 11.078, 0.0], [0.0, 0.0, 64.0]], "symbols": "O Mg O P O O Mg O O O O P Mg Mg P O O O O Mg O O O P O Mg Mg O P O O O Mg O O O O P Mg Mg P O O O O Mg O O O P O Mg Mg O P O O O Mg O O O O P Mg Mg P O O O O Mg O O O P O Mg Mg O P O O O Mg O O O O P Mg Mg P O O O O Mg O O P O Mg O S S Zr S S Zr S S S S Zr S S Zr S S S S Zr S S Zr S S S S Zr S S Zr S S S S Zr S S Zr S S S S Zr S S Zr S S S S Zr S S Zr S S S S Zr S S Zr S S S S Zr S S Zr S S", "substrate_atoms": 104, "positions_from_the_learned_potential_A": [[1.07, 3.24, 7.52], [4.54, 2.6, 8.45], [1.57, 5.57, 8.47], [1.59, 4.06, 8.7], [3.04, 3.65, 9.09], [4.35, 0.88, 9.25], [0.91, 6.88, 9.62], [0.62, 3.67, 9.86], [4.2, 6.22, 10.31], [-0.21, 8.54, 10.31], [2.36, 8.02, 10.34], [4.37, 0.79, 10.77], [4.02, 4.17, 10.87], [1.25, 9.69, 11.04], [3.75, 7.59, 10.83], [0.72, 0.41, 11.26], [2.83, 10.84, 11.32], [3.89, 2.12, 11.44], [2.43, 4.83, 11.99], [2.19, 1.36, 12.2], [3.72, 7.57, 12.38], [-0.02, 4.79, 12.67], [1.09, 9.29, 12.98], [1.41, 4.38, 13.05], [1.44, 2.86, 13.24], [3.58, 5.83, 13.42], [4.47, 8.62, 13.84], [2.08, 0.48, 14.04], [1.58, 10.04, 14.24], [1.91, 5.09, 14.34], [2.99, 9.63, 14.64], [4.35, 6.91, 14.87], [1.31, 1.98, 15.03], [0.55, 9.62, 15.3], [4.71, 1.15, 15.82], [0.16, 3.51, 15.92], [2.79, 2.85, 15.98], [4.37, 6.84, 16.4], [4.03, 10.2, 16.41], [1.75, 4.66, 16.41], [4.2, 2.49, 16.42], [0.72, 6.47, 16.84], [3.35, 5.81, 16.9], [3.87, 8.17, 17.0], [2.43, 10.78, 17.52], [2.19, 7.34, 17.79], [4.23, 2.41, 17.95], [-0.01, 10.77, 18.18], [1.6, 4.23, 18.48], [1.41, 10.36, 18.58], [1.43, 8.84, 18.78], [4.11, 0.71, 18.97], [-0.08, 3.51, 19.37], [2.08, 6.46, 19.56], [2.1, 4.94, 19.76], [1.91, 11.07, 19.86], [3.51, 4.53, 20.16], [4.87, 1.81, 20.39], [1.31, 7.96, 20.55], [1.07, 4.52, 20.82], [4.71, 7.13, 21.34], [0.16, 9.49, 21.44], [2.79, 8.83, 21.5], [4.9, 1.74, 21.92], [4.55, 5.1, 21.93], [1.75, 10.64, 21.93], [4.2, 8.46, 21.94], [1.24, 1.37, 22.36], [3.87, 0.71, 22.42], [4.39, 3.07, 22.52], [2.95, 5.68, 23.04], [2.72, 2.24, 23.31], [4.23, 8.39, 23.47], [0.51, 5.67, 23.7], [1.6, 10.21, 24.0], [1.93, 5.26, 24.1], [1.95, 3.74, 24.3], [4.11, 6.69, 24.5], [-0.07, 9.47, 24.93], [2.59, 1.36, 25.09], [2.1, 10.92, 25.29], [2.42, 6.02, 25.36], [3.52, 10.5, 25.67], [-0.21, 7.73, 25.97], [1.85, 2.86, 26.14], [1.07, 10.49, 26.34], [0.15, 2.11, 26.87], [0.69, 4.46, 27.0], [3.32, 3.82, 27.06], [-0.23, 7.7, 27.51], [5.06, 0.07, 27.47], [2.26, 5.6, 27.3], [4.74, 3.43, 27.56], [1.17, 7.27, 28.0], [3.74, 6.74, 28.03], [4.38, 9.06, 28.05], [3.39, 0.62, 28.42], [2.63, 8.36, 28.77], [4.76, 3.37, 29.07], [0.97, 0.6, 29.22], [2.43, 0.19, 29.56], [1.94, 9.76, 29.77], [4.58, 1.69, 29.99], [2.94, 0.97, 30.78], [-0.04, 0.82, 56.47], [2.03, 0.89, 56.48], [0.91, 2.71, 54.92], [3.45, 2.71, 53.98], [1.0, 0.86, 53.07], [3.53, 0.86, 52.13], [2.41, 2.68, 50.58], [4.47, 2.73, 50.57], [1.12, 0.84, 47.54], [3.18, 0.89, 47.53], [2.06, 2.71, 45.98], [4.6, 2.71, 45.05], [2.15, 0.86, 44.12], [4.68, 0.86, 43.19], [3.56, 2.68, 41.65], [0.55, 2.73, 41.63], [2.27, 0.84, 38.6], [4.33, 0.89, 38.6], [3.21, 2.71, 37.04], [0.67, 2.71, 36.09], [3.32, 0.86, 35.19], [0.79, 0.84, 34.25], [4.84, 2.62, 32.56], [1.82, 2.8, 32.83], [-0.21, 4.51, 56.47], [1.85, 4.59, 56.48], [0.74, 6.4, 54.92], [3.27, 6.4, 53.98], [0.83, 4.55, 53.07], [3.36, 4.55, 52.13], [2.24, 6.37, 50.58], [4.3, 6.43, 50.57], [0.95, 4.53, 47.54], [3.01, 4.58, 47.53], [1.89, 6.4, 45.98], [4.42, 6.4, 45.05], [1.97, 4.55, 44.12], [4.51, 4.55, 43.19], [3.39, 6.37, 41.65], [0.38, 6.43, 41.63], [2.1, 4.53, 38.6], [4.16, 4.58, 38.6], [3.04, 6.4, 37.04], [0.51, 6.39, 36.11], [3.13, 4.56, 35.19], [0.59, 4.57, 34.24], [4.53, 6.36, 32.68], [1.52, 6.45, 32.67], [-0.38, 8.21, 56.47], [1.68, 8.28, 56.48], [0.57, 10.09, 54.92], [3.1, 10.09, 53.98], [0.65, 8.24, 53.07], [3.19, 8.25, 52.13], [2.06, 10.07, 50.58], [4.12, 10.12, 50.57], [0.77, 8.23, 47.54], [2.84, 8.27, 47.53], [1.72, 10.09, 45.98], [4.25, 10.09, 45.05], [1.8, 8.25, 44.12], [4.34, 8.25, 43.19], [3.21, 10.07, 41.65], [0.2, 10.12, 41.63], [1.92, 8.23, 38.6], [3.98, 8.27, 38.6], [2.87, 10.09, 37.04], [0.33, 10.09, 36.12], [2.95, 8.24, 35.2], [0.41, 8.25, 34.26], [4.44, 10.05, 32.64], [1.43, 10.1, 32.83]], "relaxed_positions_A": [[1.07, 3.24, 7.52], [4.54, 2.6, 8.45], [1.57, 5.57, 8.47], [1.59, 4.06, 8.7], [3.04, 3.65, 9.09], [4.35, 0.88, 9.25], [0.91, 6.88, 9.62], [0.62, 3.67, 9.86], [4.2, 6.22, 10.31], [-0.21, 8.54, 10.31], [2.36, 8.02, 10.34], [4.37, 0.79, 10.77], [4.02, 4.17, 10.87], [1.25, 9.69, 11.04], [3.75, 7.59, 10.83], [0.72, 0.41, 11.26], [2.83, 10.84, 11.32], [3.89, 2.12, 11.44], [2.43, 4.83, 11.99], [2.19, 1.36, 12.2], [3.72, 7.57, 12.38], [-0.02, 4.79, 12.67], [1.09, 9.29, 12.98], [1.41, 4.38, 13.05], [1.44, 2.86, 13.24], [3.58, 5.83, 13.42], [4.47, 8.62, 13.84], [2.08, 0.48, 14.04], [1.58, 10.04, 14.24], [1.91, 5.09, 14.34], [2.99, 9.63, 14.64], [4.35, 6.91, 14.87], [1.31, 1.98, 15.03], [0.55, 9.62, 15.3], [4.71, 1.15, 15.82], [0.16, 3.51, 15.92], [2.79, 2.85, 15.98], [4.37, 6.84, 16.4], [4.03, 10.2, 16.41], [1.75, 4.66, 16.41], [4.2, 2.49, 16.42], [0.72, 6.47, 16.84], [3.35, 5.81, 16.9], [3.87, 8.17, 17.0], [2.43, 10.78, 17.52], [2.19, 7.34, 17.79], [4.23, 2.41, 17.95], [-0.01, 10.77, 18.18], [1.6, 4.23, 18.48], [1.41, 10.36, 18.58], [1.43, 8.84, 18.78], [4.11, 0.71, 18.97], [-0.08, 3.51, 19.37], [2.08, 6.46, 19.56], [2.1, 4.94, 19.76], [1.91, 11.07, 19.86], [3.51, 4.53, 20.16], [4.87, 1.81, 20.39], [1.31, 7.96, 20.55], [1.07, 4.52, 20.82], [4.71, 7.13, 21.34], [0.16, 9.49, 21.44], [2.79, 8.83, 21.5], [4.9, 1.74, 21.92], [4.55, 5.1, 21.93], [1.75, 10.64, 21.93], [4.2, 8.46, 21.94], [1.24, 1.37, 22.36], [3.87, 0.71, 22.42], [4.39, 3.07, 22.52], [2.95, 5.68, 23.04], [2.72, 2.24, 23.31], [4.23, 8.39, 23.47], [0.51, 5.67, 23.7], [1.6, 10.21, 24.0], [1.93, 5.26, 24.1], [1.95, 3.74, 24.3], [4.11, 6.69, 24.5], [-0.08, 9.47, 24.92], [2.58, 1.36, 25.1], [2.09, 10.92, 25.29], [2.42, 6.01, 25.36], [3.51, 10.5, 25.68], [-0.22, 7.73, 25.97], [1.84, 2.87, 26.14], [1.06, 10.47, 26.35], [0.14, 2.11, 26.89], [0.68, 4.46, 27.0], [3.3, 3.82, 27.08], [-0.25, 7.7, 27.51], [5.05, 0.07, 27.46], [2.24, 5.61, 27.31], [4.72, 3.44, 27.56], [1.14, 7.28, 28.01], [3.72, 6.76, 28.03], [4.37, 9.08, 28.04], [3.37, 0.61, 28.43], [2.59, 8.4, 28.73], [4.75, 3.37, 29.07], [0.95, 0.59, 29.22], [2.4, 0.19, 29.57], [1.92, 9.76, 29.8], [4.55, 1.68, 29.96], [2.91, 0.98, 30.78], [-0.01, 0.82, 56.5], [2.06, 0.9, 56.51], [0.94, 2.71, 54.95], [3.48, 2.71, 54.0], [1.03, 0.86, 53.09], [3.56, 0.86, 52.15], [2.44, 2.68, 50.61], [4.5, 2.73, 50.59], [1.15, 0.84, 47.56], [3.21, 0.89, 47.56], [2.09, 2.71, 46.01], [4.63, 2.71, 45.08], [2.18, 0.86, 44.15], [4.71, 0.86, 43.22], [3.59, 2.68, 41.67], [0.58, 2.73, 41.66], [2.3, 0.84, 38.63], [4.36, 0.89, 38.62], [3.24, 2.71, 37.07], [0.7, 2.71, 36.13], [3.35, 0.86, 35.21], [0.83, 0.84, 34.27], [4.89, 2.61, 32.57], [1.86, 2.82, 32.87], [-0.18, 4.51, 56.5], [1.88, 4.59, 56.51], [0.77, 6.4, 54.95], [3.3, 6.4, 54.0], [0.85, 4.55, 53.09], [3.39, 4.55, 52.15], [2.27, 6.37, 50.61], [4.33, 6.43, 50.59], [0.98, 4.53, 47.56], [3.04, 4.58, 47.56], [1.92, 6.4, 46.01], [4.45, 6.4, 45.08], [2.0, 4.55, 44.15], [4.54, 4.55, 43.22], [3.42, 6.37, 41.67], [0.4, 6.43, 41.66], [2.13, 4.53, 38.63], [4.19, 4.58, 38.62], [3.07, 6.4, 37.07], [0.54, 6.39, 36.14], [3.15, 4.56, 35.21], [0.61, 4.57, 34.28], [4.54, 6.34, 32.72], [1.54, 6.47, 32.69], [-0.35, 8.21, 56.5], [1.71, 8.28, 56.51], [0.6, 10.09, 54.95], [3.13, 10.09, 54.0], [0.68, 8.24, 53.09], [3.22, 8.25, 52.15], [2.09, 10.07, 50.61], [4.15, 10.12, 50.59], [0.8, 8.23, 47.56], [2.86, 8.27, 47.56], [1.75, 10.09, 46.01], [4.28, 10.09, 45.08], [1.83, 8.25, 44.15], [4.36, 8.25, 43.22], [3.24, 10.07, 41.67], [0.23, 10.12, 41.66], [1.95, 8.23, 38.63], [4.01, 8.27, 38.62], [2.9, 10.09, 37.07], [0.35, 10.09, 36.15], [2.98, 8.24, 35.21], [0.43, 8.25, 34.29], [4.51, 10.04, 32.61], [1.5, 10.11, 32.89]], "largest_force_eV_per_A": 0.077}, "run_times": ["structure search with the learned potential PET-MAD and D3 (176 atoms): 597 s on 16 vCPUs (AMD EPYC).", "r²SCAN+rVV10 potentials and edges of a bulk crystal in our DFT code, 2 runs (8 to 26 atoms): 7 to 8 s each on 16 vCPUs (AMD EPYC).", "HSE06 band edges of a bulk crystal in our DFT code, 2 runs (8 to 26 atoms): 9 to 28 s each on 16 vCPUs (AMD EPYC, Intel Xeon).", "r²SCAN+rVV10 relaxation of a slab in our DFT code, 3 runs (72 to 176 atoms): 47 to 481 s each on 16 vCPUs (AMD EPYC, Intel Xeon).", "r²SCAN+rVV10 single point of a slab in our DFT code, 3 runs (72 to 176 atoms): 17 to 277 s each on 16 vCPUs (AMD EPYC, Intel Xeon)."]}